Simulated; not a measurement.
{"formula": "CaGa4S7", "space_group": "Pmn2_1", "property": "elastic stiffness", "method": {"name": "r²SCAN, from the stresses under strains of about 1% with the atoms relaxed, at 0 K", "program": "dft", "known_error": "In our tests of r²SCAN on semiconductors and insulators without moments, the bulk modulus was typically 6% from the measured one (167 crystals), and the shear modulus 4%, mostly too high (57)."}, "notes": ["The constants are the independent ones, in Voigt's notation, with x along a and y in the plane of a and b.", "The first three moduli are a polycrystal's, as Hill's means of Reuss's and Voigt's bounds, and they give the sound speeds and the Debye temperature. The hydrostatic bulk modulus is a single crystal's, in the limit of zero pressure. The minimum conductivity is Cahill's estimate of what vibrations alone would carry in the same solid fully disordered, at high temperature, and isn't the crystal's.", "An elastically stable crystal can still have unstable vibrations.", "The remaining notes are on the crystal's structure and ground state.", "The gap in r²SCAN is typically 20 to 30% too narrow, by our tests."], "caution": "The crystal's structure or ground state is in some doubt; see the notes after the results.", "structure": {"cell": {"a": 15.045, "b": 6.263, "c": 6.08}, "sites": [["Ca", "2a", 0, 0.0804, 0], ["Ga", "4b", 0.1208, 0.6514, 0.2266], ["Ga", "4b", 0.2508, 0.1665, 0.2379], ["S", "2a", 0, 0.8195, 0.3668], ["S", "4b", 0.1167, 0.3032, 0.3202], ["S", "4b", 0.1158, 0.7248, -0.1399], ["S", "4b", 0.2511, 0.187, -0.1459]], "relaxed_in": "r²SCAN", "starting_structure": "a guess, made by putting other elements into a known structure and scaling its cell"}, "values": {"bulk_modulus_GPa": 23.0, "shear_modulus_GPa": 17.4, "young_modulus_GPa": 41.6, "poisson_ratio": 0.2, "elastically_stable": true, "elastic_constants_GPa": {"C11": 51.0, "C12": 13.6, "C13": 7.0, "C22": 60.1, "C23": 0.9, "C33": 53.7, "C44": 12.4, "C55": 14.2, "C66": 16.1}, "density_g_per_cm3": 3.15, "hydrostatic_bulk_modulus_GPa": 22.9, "bulk_modulus_bounds_GPa": [22.9, 23.1], "shear_modulus_bounds_GPa": [16.6, 18.1], "universal_anisotropy_index": 0.45, "bulk_over_shear_modulus": 1.32, "young_moduli_along_x_y_z_GPa": [47.1, 56.5, 52.7], "linear_compressibilities_along_x_y_z_per_TPa": [13.8, 13.3, 16.6], "longitudinal_sound_speed_km_per_s": 3.83, "transverse_sound_speed_km_per_s": 2.35, "mean_sound_speed_km_per_s": 2.59, "debye_temperature_K": 268, "minimum_lattice_thermal_conductivity_W_per_m_K": 0.57}, "ground_state": {"method": "r²SCAN", "program": "dft", "energy_above_hull_meV_per_atom": 50, "magnetic_order": "none"}, "notes_on_the_results": {"notes": ["The remaining notes are on the crystal's structure and ground state.", "The crystal's relaxation moved far from the starting structure."]}, "run_times": {"this_property": ["r²SCAN relaxation in a fixed cell for the elastic constants, 7 runs (24 atoms, 32 k-points): from 33 s to 1.8 min (both of those: 5 steps) on 16 vCPUs (Intel Xeon), summing to 6.7 min."]}}